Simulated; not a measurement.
{"property": "how strain changes a point defect's energies", "host": "zircon-type ZrSiO4", "formula": "ZrSiO4", "defect": "Y on a site of Zr paired with a vacancy of O", "symbol": "Y_Zr–v_O", "method": "Plane-wave PAW DFT, in a supercell of 180 sites with one k-point away from Γ, Gaussian smearing of 0.01 eV and no symmetry, at 0 K and without vibrations, dispersion or spin–orbit coupling. Each charge starts from its own lowest site, structure and spin, which a search of many sites, rebonded shapes and random moves had found in r²SCAN and HSE06, without strain and with an older build. HSE06 relaxed the atoms to 0.005 eV/Å without strain, and to 0.01 at each strain of the series. DD-r²SCAN and r²SCAN each moved the atoms again, without strain. Each method has its own lattice and elastic constants, and its cutoff's middle is 510 eV in HSE06, 570 eV in DD-r²SCAN and 570 eV in r²SCAN. DD-r²SCAN is a dielectric-dependent global hybrid on r²SCAN, whose 25.7% of exact exchange is the inverse of r²SCAN's optical permittivity. Each relaxed cell was searched for lower electronic states. A strained one starts from the unstrained structure and magnetic order, so another form may come lower under strain. Dipoles come from the stress less the perfect supercell's, averaged over the defect's own symmetry. Charged formation energies have Kumagai and Oba's correction, with r²SCAN's static permittivity and its slope in the strain. Their dipoles take the band edge's own slope, in place of the program's estimated offset.", "known_error": "Against measurements, and as a share of their mean size, HSE06 missed the volumes of 12 dopants in Si, Ge, GaAs and diamond by 20% on average, the pressure shifts of 16 levels in Si, Ge, GaAs and InP by 19%, and the traceless dipoles of 6 defects in Si and diamond by 26%, with every clear sign right. Most of those levels' shifts are largely the band's own. No other host was checked, and so no oxide or nitride.", "definitions": "Strain and stress are positive in tension. The conventional cell's a lies along x and its b in the plane of x and y, and tensors are listed as xx, yy, zz, yz, xz and xy. The elastic dipole is minus the formation energy's slope in the strain, with the atoms' chemical potentials fixed. The relaxation volume is that energy's slope in the pressure, where 1 Å³ is 6.24 meV/GPa. It's the crystal's change of volume at a fixed number of sites. An atom's listed neighbours are only its nearest, and may leave out bonds that are over about a tenth longer. So these volumes and the series leave out the new site that a vacancy's atom may take elsewhere, which its formation volume and enthalpy would include. A charged defect's values depend on where its electrons go, and have the Fermi level tied to the valence band's top unless they name the conduction band. Where a strain splits either edge, dipoles and slopes take its mean, while the series takes the highest valence state and the lowest conduction one. Under biaxial strain the crystal is a film on the named plane with a free face, and under uniaxial stress a bar along the named direction with free sides, both by linear elasticity. Slopes are for the printed orientation under each equivalent plane or direction. The series takes at each sign the one that lowers the energy most, as if the defect could turn. Each charge is oriented and turned by itself, so the difference of two charges' printed slopes needn't be a level's. The values hold only for the printed form and its copies under the host's symmetry. Any form on an unlike site or along an unlike bond wasn't strained, though it can lie close in energy and have slopes of the other sign.", "notes": [], "host_crystal": {"space_group": "I4_1/amd", "a_b_c_Å": {"HSE06": [6.616, 6.616, 5.966], "DD-r²SCAN": [6.585, 6.585, 5.952], "r²SCAN": [6.623, 6.623, 5.988]}, "volume_per_atom_Å3": {"HSE06": 10.88, "DD-r²SCAN": 10.75, "r²SCAN": 10.94}, "bulk_modulus_GPa": {"HSE06": 223, "DD-r²SCAN": 238, "r²SCAN": 223}, "elastic_constants_in_HSE06_GPa": {"C11": 415, "C12": 65, "C13": 156, "C33": 491, "C44": 111, "C66": 50}, "band_gap_eV": {"HSE06": 6.49, "DD-r²SCAN": 7.79, "r²SCAN": 5.24}, "gap_under_pressure_meV_per_GPa": {"HSE06": 27.5, "DD-r²SCAN": 26.8, "r²SCAN": 27.6}, "dipole_to_add_per_unit_charge_for_the_conduction_band_in_HSE06_eV": [6.3, 6.3, 5.6, 0.0, 0.0, 0.0]}, "states": [{"charge": 1, "net_spin_μB": 0, "structure_in_HSE06": {"point_group_within_0.1_Å": "m", "in_words": "One Y has 7 O at 2.14 to 2.37 Å and 2 Si at 2.98 to 2.99 Å, and lies on a site of Zr, which in the perfect crystal has 8 neighbours at a mean 2.20 Å. A site of O, which in the perfect crystal has 3 neighbours at a mean 2.01 Å, is empty, with 1 Y at 2.24 Å, 1 Zr at 2.41 Å and 1 Si at 2.49 Å from its middle. The host's other largest moves are Si by 0.87 Å and O by 0.77 Å.", "nearest_atoms_Å": ["Y 0.00 -1.10 -0.20", "O 0.01 -3.21 0.17", "O 2.18 -0.96 -0.61", "O -2.18 -0.93 -0.60", "O -0.02 -2.23 -2.21", "O 1.25 -0.96 1.77", "O -1.25 -0.95 1.77", "O -0.01 0.31 -2.11", "Zr 0.00 2.41 -1.84", "Si 0.00 3.03 1.77", "Si 0.00 -1.01 2.79", "Si -0.01 -0.94 -3.18", "O 0.00 4.13 3.12"]}, "Bader_charges_and_volumes_in_HSE06": "Y +2.31 e and 12.5 Å³; the perfect host's O -1.53 e and 13.3 Å³; the perfect host's Si +3.30 e and 2.8 Å³; the perfect host's Zr +2.81 e and 9.5 Å³", "elastic_dipole_eV": {"HSE06": [4.8, 15.6, 14.6, -4.2, 0.0, 0.0], "DD-r²SCAN": [5.4, 15.9, 14.2, -4.7, 0.0, 0.0], "r²SCAN": [4.9, 14.6, 13.3, -4.4, 0.0, 0.0]}, "relaxation_volume_Å3": {"HSE06": 7.9, "DD-r²SCAN": 7.7, "r²SCAN": 7.6}, "relaxation_volume_with_the_Fermi_level_at_the_conduction_band_Å3": {"HSE06": 12.4, "DD-r²SCAN": 12.0, "r²SCAN": 12.0}, "slopes_of_the_formation_energy": {"meV_per_%_of_biaxial_strain": {"(0 0 1)": {"HSE06": -111, "DD-r²SCAN": -123, "r²SCAN": -110}}, "meV_per_%_of_strain_under_uniaxial_stress": {"[1 0 0]": {"HSE06": 3, "DD-r²SCAN": -3, "r²SCAN": -2}, "[0 1 0]": {"HSE06": -109, "DD-r²SCAN": -113, "r²SCAN": -103}}}}, {"charge": -1, "net_spin_μB": 0, "structure_in_HSE06": {"point_group_within_0.1_Å": "m", "in_words": "One Y has 7 O at 2.23 to 2.38 Å and 2 Si at 2.98 to 3.01 Å, and lies on a site of Zr, which in the perfect crystal has 8 neighbours at a mean 2.20 Å. A site of O, which in the perfect crystal has 3 neighbours at a mean 2.01 Å, is empty, with 1 Si at 1.42 Å, 1 Y at 2.08 Å and 1 Zr at 2.29 Å from its middle.", "nearest_atoms_Å": ["Y 0.00 -1.02 -0.20", "Si 0.00 2.07 1.15", "O 2.19 -1.05 -0.62", "O -2.19 -1.05 -0.62", "O 0.00 -3.23 0.17", "Zr 0.00 2.28 -1.73", "O 0.00 0.22 -2.16", "O 1.26 -1.05 1.78", "O -1.26 -1.05 1.78", "O 0.00 -2.30 -2.21", "Si 0.00 -1.07 2.79", "Si 0.00 -1.03 -3.20"]}, "Bader_charges_and_volumes_in_HSE06": "Y +2.27 e and 11.9 Å³", "elastic_dipole_eV": {"HSE06": [7.3, 4.8, 6.2, -2.5, 0.0, 0.0], "DD-r²SCAN": [7.8, 4.8, 6.6, -2.7, 0.0, 0.0], "r²SCAN": [7.2, 4.4, 6.2, -2.6, 0.0, 0.0]}, "relaxation_volume_Å3": {"HSE06": 4.4, "DD-r²SCAN": 4.3, "r²SCAN": 4.2}, "relaxation_volume_with_the_Fermi_level_at_the_conduction_band_Å3": {"HSE06": 0.0, "DD-r²SCAN": 0.0, "r²SCAN": -0.2}, "slopes_of_the_formation_energy": {"meV_per_%_of_biaxial_strain": {"(0 0 1)": {"HSE06": -82, "DD-r²SCAN": -84, "r²SCAN": -76}}, "meV_per_%_of_strain_under_uniaxial_stress": {"[1 0 0]": {"HSE06": -52, "DD-r²SCAN": -55, "r²SCAN": -51}, "[0 1 0]": {"HSE06": -26, "DD-r²SCAN": -25, "r²SCAN": -22}}}}], "levels": [{"transition": "(+1/-1)", "above_the_valence_band_eV": {"HSE06": 3.66, "DD-r²SCAN": 4.33, "r²SCAN": 2.77}, "growth_of_its_distance_from_the_valence_band_meV_per_GPa": {"HSE06": -11, "DD-r²SCAN": -11, "r²SCAN": -10}, "growth_of_its_distance_from_the_conduction_band_meV_per_GPa": {"HSE06": 39, "DD-r²SCAN": 37, "r²SCAN": 38}}], "agreement_of_the_methods": "Each of the defect's volumes and slopes has 3 methods. Of the 10 that aren't close to zero, they agree on every sign, and their range is a median 7% of the largest size. They agree on the order of the charges' volumes.", "series_in_HSE06": {"hydrostatic_pressure": {"volume_change_%": [-1.5, 0.0, 1.5], "pressure_GPa": [3.49, 0.0, -3.21], "band_gap_eV": [6.585, 6.493, 6.4], "charge_+1": {"change_in_formation_energy_meV": [158, 0, -171], "the_same_at_the_conduction_band_meV": [250, 0, -264], "mean_distance_from_Y_to_its_7_nearest_O_Å": [2.265, 2.277, 2.289], "mean_distance_from_an_empty_site_of_O_to_its_neighbours_Å": [2.356, 2.38, 2.405]}, "charge_-1": {"change_in_formation_energy_meV": [86, 0, -97], "mean_distance_from_Y_to_its_7_nearest_O_Å": [2.287, 2.298, 2.309], "mean_distance_from_an_empty_site_of_O_to_its_neighbours_Å": [1.913, 1.932, 1.951]}, "(+1/-1)_above_the_valence_band_eV": [3.629, 3.665, 3.702]}, "biaxial_strain_on_(0 0 1)": {"strain_%": [-2.0, -1.0, 0.0, 1.0, 2.0], "stress_GPa": [-8.5, -4.03, 0.0, 3.61, 6.8], "volume_change_per_unit_strain": 1.37, "band_gap_eV": [6.677, 6.583, 6.493, 6.401, 6.307], "rise_of_the_valence_top_beyond_its_mean_slope_meV": [0, 2, 0, 2, 7], "charge_+1": {"change_in_formation_energy_meV": [200, 110, 0, -112, -225], "the_same_at_the_conduction_band_meV": [384, 199, 0, -204, -411], "mean_distance_from_Y_to_its_7_nearest_O_Å": [2.266, 2.271, 2.277, 2.283, 2.29], "mean_distance_from_an_empty_site_of_O_to_its_neighbours_Å": [2.34, 2.361, 2.38, 2.398, 2.414]}, "charge_-1": {"change_in_formation_energy_meV": [136, 73, 0, -89, -189], "mean_distance_from_Y_to_its_7_nearest_O_Å": [2.289, 2.293, 2.298, 2.303, 2.308], "mean_distance_from_an_empty_site_of_O_to_its_neighbours_Å": [1.901, 1.916, 1.932, 1.948, 1.964]}, "(+1/-1)_above_the_valence_band_eV": [3.633, 3.647, 3.665, 3.676, 3.682]}, "uniaxial_stress_along_[1 0 0]_unless_another_is_named": {"strain_%": [-1.0, 0.0, 1.0], "stress_GPa": [-3.79, 0.0, 3.49], "volume_change_per_unit_strain": 0.65, "band_gap_eV": [6.536, 6.493, 6.449], "charge_+1": {"direction": ["[1 0 0]", null, "[0 1 0]"], "change_in_formation_energy_meV": [-3, 0, -116], "the_same_at_the_conduction_band_meV": [40, 0, -161], "mean_distance_from_Y_to_its_7_nearest_O_Å": [2.272, 2.277, 2.278], "mean_distance_from_an_empty_site_of_O_to_its_neighbours_Å": [2.389, 2.38, 2.406]}, "charge_-1": {"direction": ["[0 1 0]", null, "[1 0 0]"], "change_in_formation_energy_meV": [21, 0, -53], "mean_distance_from_Y_to_its_7_nearest_O_Å": [2.298, 2.298, 2.303], "mean_distance_from_an_empty_site_of_O_to_its_neighbours_Å": [1.915, 1.932, 1.93]}, "(+1/-1)_above_the_valence_band_eV": [3.677, 3.665, 3.697]}}, "run_times": ["HSE06 relaxation and search for lower states of the perfect supercell, in the DFT code (180 atoms): 40 s on one H100.", "HSE06 relaxation and search for lower states, in the DFT code, 2 runs (179 atoms): 37 to 44 s each on one H100.", "HSE06 relaxations and searches for lower states under strain of the perfect supercell, in the DFT code, 4 runs (180 atoms): 57 to 122 s each on one H200.", "HSE06 relaxations and searches for lower states under strain, in the DFT code, 2 runs (179 atoms): 237 to 262 s each on one H100.", "DD-r²SCAN relaxation and search for lower states of the perfect supercell, in the DFT code (180 atoms): 60 s on one H100.", "DD-r²SCAN relaxation and search for lower states, in the DFT code, 2 runs (179 atoms): 50 to 58 s each on one H100.", "r²SCAN relaxation and search for lower states of the perfect supercell, in the DFT code (180 atoms): 416 s on 8 vCPUs (AMD EPYC).", "r²SCAN relaxation and search for lower states, in the DFT code, 2 runs (179 atoms): 366 to 656 s each on 8 vCPUs (AMD EPYC 9755)."]}